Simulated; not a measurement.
{"formula": "Lu4Zr3O12", "space_group": "P1", "property": "Bader charges", "method": {"name": "r²SCAN, with Bader's analysis of the density", "program": "our DFT code", "known_error": "In our tests on over 100 crystals, our DFT code's and VASP's mean charges of an element differed by 0.01 e in the median, and by about 0.3 e at most, in perchlorates, where our DFT code's match a calculation with all the electrons."}, "notes": ["A Bader charge is not an oxidation state: in a salt it's usually smaller, and in an alloy it also counts how the atoms share the space.", "Our own script averages the atoms' charges, and gives any maximum of the density on a bond between two like atoms of a non-metal or metalloid to those atoms.", "The remaining notes are on the crystal's structure and ground state.", "The gap in r²SCAN is typically 20 to 30% too narrow, by our tests."], "values": {"mean_charges_e": {"Lu": 2.21, "Zr": 2.67, "O": -1.4}, "mean_basin_volumes_Å3": {"Lu": 11.8, "Zr": 10.2, "O": 13.6}}, "structure": {"cell": {"a": 6.299, "b": 6.316, "c": 6.323, "alpha": 99.11, "beta": 99.59, "gamma": 99.35}, "sites": [["Lu", "1a", 0, 0, 0], ["Lu", "1a", 0.0888, 0.5499, 0.2497], ["Lu", "1a", 0.5334, 0.2961, 0.1751], ["Lu", "1a", 0.7014, 0.8251, 0.469], ["Zr", "1a", 0.2505, 0.0791, 0.5487], ["Zr", "1a", 0.3924, 0.6916, 0.8607], ["Zr", "1a", 0.7807, 0.3843, 0.7216], ["O", "1a", 0.0733, 0.5954, 0.9026], ["O", "1a", 0.2138, 0.256, 0.2942], ["O", "1a", 0.3155, 0.7618, 0.544], ["O", "1a", 0.3358, 0.0069, 0.9359], ["O", "1a", 0.4482, 0.3698, 0.7642], ["O", "1a", 0.4697, 0.6304, 0.1752], ["O", "1a", 0.5707, 0.1211, 0.4586], ["O", "1a", 0.7136, 0.7542, 0.8036], ["O", "1a", 0.817, 0.5025, 0.442], ["O", "1a", 0.8163, 0.2733, 0.0268], ["O", "1a", 0.9744, 0.125, 0.6782], ["O", "1a", 0.9806, 0.8699, 0.2945]], "relaxed_in": "r²SCAN", "starting_structure": "a guess, made by putting other elements into another crystal's structure, and relaxing or resizing it with learned potentials"}, "ground_state": {"method": "r²SCAN", "program": "our DFT code", "energy_above_hull_meV_per_atom": 0, "magnetic_order": "none"}, "run_times": {"this_property": ["Our DFT code, r²SCAN single point with Bader charges (19 atoms, 180 k-points): 28 s on 16 vCPUs (AMD EPYC)."]}}